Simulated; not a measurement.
{"material": "amorphous As₄₇S₄₁.₃Se₁₁.₇", "family": "chalcogenide glasses", "design": {"Ge": 0, "As": 47, "Sb": 0, "Si": 0, "Ga": 0, "chalcogens": {"S": 78, "Se": 22}}, "nominal_atomic_percent": {"As": 47, "S": 41.34, "Se": 11.66}, "method": "One small cell of this glass, which a learned potential quenched from the melt. r²SCAN-D3 in the DFT code relaxed the atoms without spin, in a cell whose volume the potential had set, and HSE06 was run on the result. A gap lies between a cell's highest filled and lowest empty levels at Γ. The gap without tail states leaves about four orbitals per hundred atoms out of each band. The formation energy is from the elements' crystals, with no correction. The quench is many orders of magnitude faster than any real melt's, and the glass has no hydrogen or pores, so a deposited film may be denser or lighter. This composition may crystallise or unmix when it is really melted. In tests r²SCAN-D3 lowered the potential's resting cells by 20 to 75 meV/atom, so the potential's structures are approximate.", "check_against_measurements": "None of these values has been checked against measurements.", "atoms_in_the_cell": {"As": 38, "S": 33, "Se": 9}, "shows_crystalline_order": false, "formation_energy_ev_per_atom": -0.043, "r2scan_gap_ev": 1.04, "r2scan_gap_without_tail_states_ev": 1.876, "hse06_gap_ev": 1.51, "hse06_gap_without_tail_states_ev": 2.406, "relaxation": {"converged": true, "steps": 25, "energy_change_ev": -3.354, "largest_force_left_ev_per_angstrom": 0.042}, "structure_from_the_learned_potential": {"cubic_cell_side_angstrom": 13.093, "positions_angstrom": {"As": [[7.474, 11.77, 1.856], [1.047, 8.91, 9.851], [6.431, 1.18, 12.252], [5.664, 1.692, 6.108], [11.472, 12.75, 2.279], [2.169, 3.447, 5.994], [7.457, 11.553, 10.137], [3.351, 6.084, 8.228], [10.616, 9.921, 9.245], [7.697, 5.202, 2.261], [7.739, 10.229, 5.115], [2.416, 12.658, 2.768], [1.406, 2.378, 9.095], [2.352, 0.176, 12.343], [4.665, 3.967, 5.903], [4.102, 12.601, 0.936], [10.963, 8.762, 4.691], [12.253, 7.58, 6.523], [0.319, 2.357, 2.851], [4.3, 6.201, 3.174], [7.76, 2.935, 6.945], [8.361, 1.479, 4.005], [10.908, 2.604, 8.243], [9.562, 2.67, 11.119], [3.626, 2.157, 10.244], [12.375, 5.053, 4.542], [4.174, 8.212, 10.828], [6.695, 9.212, 12.727], [10.883, 7.697, 11.96], [5.678, 4.043, 1.164], [4.589, 9.851, 2.898], [6.341, 7.383, 9.702], [8.595, 0.493, 0.415], [9.175, 5.811, 11.964], [12.977, 10.693, 2.547], [5.929, 10.927, 8.142], [12.927, 7.305, 1.802], [12.852, 11.796, 10.776]], "S": [[2.51, 1.761, 3.346], [2.781, 2.401, 12.346], [12.52, 10.417, 4.734], [8.741, 2.203, 1.881], [7.101, 0.721, 10.12], [1.565, 4.518, 8.005], [8.559, 3.552, 4.91], [11.287, 1.494, 10.205], [11.157, 7.738, 9.691], [3.688, 11.502, 4.243], [9.589, 4.107, 9.348], [9.296, 1.278, 7.33], [11.334, 5.916, 2.689], [3.172, 6.176, 10.471], [0.699, 6.758, 5.067], [7.269, 11.893, 6.587], [6.099, 1.422, 3.896], [3.605, 10.39, 0.916], [3.414, 12.992, 10.343], [3.139, 8.186, 3.352], [8.301, 6.75, 0.758], [7.916, 8.508, 10.928], [8.919, 11.564, 3.613], [8.477, 10.137, 0.677], [10.818, 10.945, 11.27], [4.969, 4.495, 8.081], [1.046, 10.196, 11.728], [4.467, 5.928, 0.897], [10.489, 4.083, 12.644], [9.59, 9.561, 6.266], [3.161, 9.433, 9.19], [5.868, 11.07, 11.647], [11.574, 9.146, 1.604]], "Se": [[12.842, 1.058, 0.889], [6.594, 3.594, 12.073], [2.182, 1.332, 7.101], [6.577, 8.646, 7.697], [6.579, 6.895, 3.549], [12.93, 10.672, 8.529], [12.866, 6.561, 12.592], [12.136, 0.876, 4.25], [10.866, 5.658, 6.371]]}}, "structure_relaxed_by_dft": {"cubic_cell_side_angstrom": 13.093, "positions_angstrom": {"As": [[7.383, 11.664, 1.92], [0.89, 9.183, 10.146], [6.316, 1.005, 12.423], [6.015, 1.75, 6.252], [11.866, 12.262, 1.202], [2.415, 2.713, 5.642], [7.318, 11.597, 10.188], [2.928, 5.68, 8.208], [10.71, 10.229, 9.401], [7.71, 5.194, 2.024], [8.119, 10.243, 5.202], [2.421, 12.781, 3.292], [1.506, 2.141, 9.023], [2.142, 0.247, 12.518], [4.716, 3.821, 5.798], [3.908, 12.79, 1.254], [11.372, 9.049, 4.602], [12.475, 7.619, 6.306], [12.955, 2.317, 3.31], [4.33, 6.206, 3.199], [7.996, 3.269, 6.817], [8.698, 1.543, 4.05], [11.197, 2.585, 8.127], [9.518, 2.965, 10.656], [3.592, 2.168, 10.389], [11.807, 5.072, 4.365], [3.947, 8.005, 10.799], [6.415, 9.23, 12.677], [10.727, 7.664, 11.907], [5.638, 3.819, 1.434], [4.754, 9.914, 3.087], [6.131, 7.498, 9.572], [8.578, 0.299, 0.501], [9.092, 5.762, 11.643], [0.374, 10.56, 2.191], [5.881, 11.205, 8.083], [12.98, 7.114, 1.57], [12.616, 11.996, 11.861]], "S": [[3.199, 1.791, 3.672], [2.557, 2.48, 12.414], [13.028, 10.555, 4.448], [8.835, 2.1, 1.838], [6.902, 0.769, 10.238], [1.179, 4.216, 8.173], [8.71, 3.741, 4.719], [11.307, 1.612, 10.18], [10.914, 7.936, 9.673], [3.858, 11.451, 4.492], [10.235, 4.425, 9.018], [9.263, 1.509, 7.401], [11.175, 5.948, 2.319], [3.125, 5.898, 10.446], [0.554, 6.331, 4.824], [7.452, 11.927, 6.585], [6.412, 1.365, 4.07], [3.814, 10.547, 1.118], [3.211, 13.008, 10.507], [3.262, 8.194, 3.343], [7.677, 6.491, 0.173], [7.657, 8.609, 10.843], [8.99, 11.565, 3.517], [8.244, 9.934, 0.733], [10.686, 10.853, 11.569], [4.734, 4.344, 7.999], [1.185, 10.42, 12.072], [4.276, 5.6, 1.005], [10.287, 4.059, 12.492], [10.154, 10.115, 6.196], [2.98, 9.277, 9.211], [5.647, 11.113, 11.646], [11.905, 9.12, 1.469]], "Se": [[13.029, 1.281, 1.143], [6.473, 3.422, 12.307], [2.619, 0.912, 7.19], [6.169, 8.839, 7.609], [6.682, 6.856, 3.4], [12.973, 10.817, 8.699], [12.806, 6.543, 12.335], [11.847, 0.963, 4.627], [10.546, 6.174, 6.113]]}}, "run_times": ["a learned potential's quench at 0.5 K/ps in LAMMPS, 4 melts to a run, 4 runs (399 to 401 atoms): 5,208 to 6,816 s each on 4 vCPUs (AMD EPYC).", "a learned potential's quench of 6 small cells in LAMMPS (80 atoms): 192 s on 4 vCPUs (AMD EPYC).", "r²SCAN-D3 relaxation, 6 runs (80 to 82 atoms): 123 to 288 s each on 16 vCPUs (AMD EPYC, Intel Xeon).", "r²SCAN-D3 single point, 6 runs (80 to 82 atoms): 14 to 22 s each on 16 vCPUs (Intel Xeon).", "HSE06 single point, 6 runs (80 to 82 atoms): 34 to 55 s each on 16 vCPUs (Intel Xeon)."]}